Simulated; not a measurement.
{"formula": "Y6Ni2Ge", "space_group": "Immm", "property": "magnetic ground state among collinear orders", "method": {"name": "r²SCAN", "program": "dft", "known_error": "On metals of V to Ni other than oxides and halides in our tests, it told rightly whether a magnet has a net moment or is an antiferromagnet in 82 of 96, made strong magnets' net moments 14% too large on average, and gave moments to 13 of 22 that have no magnetic order. Its competing phases and elements may have used any of our builds. Put on one zero, their energies agreed within 0.13 meV per atom in nine of ten, but about one magnetic run in fifty ended in another state."}, "notes": ["The moments are spins alone, and a site's is that within a sphere whose radius is about 0.4 of its atom's shortest bond.", "A label such as Ni1 counts that element's sites, in the structure's order.", "The polarisation is averaged over about 0.1 eV."], "caution": "Some of these results are doubtful; see the notes after them.", "values": {"magnetic_order": "ferromagnetic", "kind_of_order_is_decided_in_this_method": false, "net_moment_μB_per_formula_unit": 0.14, "magnetisation_T": 0.007, "site_moments_μB": {"Ni1": 0.09}, "spin_polarisation_at_fermi_level_percent": 0, "list_of_orders": [{"order": "parallel spins", "energy_meV_per_magnetic_atom": 0}, {"order": "no moments", "energy_meV_per_magnetic_atom": 0.5}]}, "structure": {"cell": {"a": 9.267, "b": 9.698, "c": 9.922}, "sites": [["Y", "8l", 0, 0.3058, 0.2325], ["Y", "8m", 0.1891, 0, 0.1712], ["Y", "8n", 0.2835, 0.3217, 0], ["Ni", "4g", 0, 0.1545, 0], ["Ni", "4i", 0, 0, 0.3804], ["Ge", "2b", 0, 0.5, 0.5], ["Ge", "2d", 0.5, 0, 0.5]], "relaxed_in": "r²SCAN", "starting_structure": "a guess, made by putting other elements into a known structure and scaling its cell"}, "ground_state": {"method": "r²SCAN", "program": "dft", "energy_above_hull_meV_per_atom": 65}, "notes_on_the_results": {"notes": ["By their coarse meshes of k-points, the list's energies can be several meV off.", "The magnetic order is undecided, since the lowest states are too close to rank with confidence. The values are for one of them. DFT often gives a metal weak moments that the real one lacks, so this one's may not be real.", "This is the lowest state found from 11 collinear starts. The list's distances and energies, per magnetic atom, are from rougher runs with fewer k-points, on the structure relaxed from parallel spins. With the full k-points, and relaxed only where that promised a gain, the best other state lies 0.8 meV per magnetic atom higher. The atoms that count as magnetic here are half of the Ni."]}}